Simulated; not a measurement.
{"formula": "SrRhF6", "space_group": "R-3", "property": "magnetic ground state among collinear orders", "method": {"name": "r²SCAN", "program": "dft", "known_error": "On insulators without a U in our tests, it told rightly whether a magnet has a net moment or is an antiferromagnet in 124 of 135, missed measured ordered moments by 0.4 μB on average, and gave an order to 9 of 22 that really have none. Its competing phases and elements may have used any of our builds. Put on one zero, their energies agreed within 0.13 meV per atom in nine of ten, but about one magnetic run in fifty ended in another state."}, "notes": ["The moments are spins alone, and a site's is that within a sphere whose radius is about 0.4 of its atom's shortest bond. That holds only a third to three quarters of a 4d or 5d ion's spin."], "caution": "Some of these results are doubtful; see the notes after them.", "values": {"magnetic_order": "ferromagnetic", "kind_of_order_is_decided_in_this_method": false, "net_moment_μB_per_formula_unit": 1.0, "magnetisation_T": 0.11, "site_moments_μB": {"Rh": 0.58, "F": [0.06, -0.01]}, "list_of_orders_from_another_structure_or_filling": [{"order": "parallel spins", "energy_meV_per_magnetic_atom": 0}, {"order": "spins opposed in none of the Rh–Rh pairs at 4.61 Å, none at 4.76 Å and all at 4.80 Å", "energy_meV_per_magnetic_atom": 0.2}, {"order": "spins opposed in all of the Rh–Rh pairs at 4.61 Å, none at 4.76 Å and none at 4.80 Å", "energy_meV_per_magnetic_atom": 0.7}, {"order": "spins opposed in none of the Rh–Rh pairs at 4.61 Å, all at 4.76 Å and none at 4.80 Å", "energy_meV_per_magnetic_atom": 0.7}]}, "structure": {"cell": {"a": 7.134, "c": 6.938}, "sites": [["Sr", "3a", 0, 0, 0], ["Rh", "3b", 0, 0, 0.5], ["F", "18f", 0.0708, 0.2361, 0.6723]], "relaxed_in": "r²SCAN", "starting_structure": "a guess, made by putting other elements into another crystal's structure, and relaxing or resizing it with learned potentials"}, "ground_state": {"method": "r²SCAN", "program": "dft", "energy_above_hull_meV_per_atom": 0}, "notes_on_the_results": {"notes": ["By their coarse meshes of k-points, the list's energies can be several meV off.", "The runs in the list of orders had another structure, spin state or filling of the orbitals than the ground state, so their energies don't measure the coupling of its spins.", "The magnetic order is undecided, since the lowest states are too close to rank with confidence. One of them has opposed spins and no net moment, and the values are for another.", "This is the lowest state found from 16 collinear starts. The list's distances and energies, per Rh, are from rougher runs with fewer k-points, on one structure close to the final one. With the two compared states relaxed and with the full k-points, the best other state lies 0.2 meV per Rh higher. In the rougher runs, an opposed order at +1.7 meV per Rh has a gap in r²SCAN that is 0.06 eV wider than parallel spins'. The list leaves out further states, from +1.7 up.", "Parallel spins gain 111 meV per Rh on leaving the crystal's symmetry, under which the electrons share a degenerate level's orbitals equally. That comes from filling some of those orbitals rather than others, together with the distortion, and mostly from the filling if the atoms hardly move.", "A distortion to a lower symmetry strains the crystal by up to 2.6% and shifts atoms by up to 0.02 Å, which is averaged out in the structure that is given. Before that averaging, Rh has 6 F (4 at 1.90 and 2 at 1.95 Å).", "Without a U, the gap in r²SCAN of a compound with moments on an open d shell can be several times too narrow.", "The ground state leaves out spin–orbit coupling, which is strong on Rh, and can change or remove the moments, and with them the order and any gap."]}}